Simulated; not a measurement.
{"material": "Pnma LaInO₃(110) on Pbcm CaNb₂O₄(010)", "family": "junctions of semiconductors and insulators", "design": {"substrate": "CaNb2O4", "film": "LaInO3", "fit": 1}, "method": "One abrupt interface between two stoichiometric slabs in vacuum, at 0 K, with the film strained to the substrate. Indices are on the axes of each space group's standard setting. Each crystal was relaxed beforehand in r²SCAN+rVV10 in VASP. The learned potential PET-MAD ranked its faces and endings, and with D3 chose the arrangement, and but for magnetic metals and some other magnets set the film's thinning and inner displacements and each slab's far face, which DFT holds as they are. r²SCAN+rVV10 in our DFT code (PAW, 480 eV, dipole correction) relaxed up to 6 Å on each side of the interface, and the same atoms of each slab alone, for up to three pairs of endings. The values are those of the pair with the highest work of separation less the cost of its two cuts, which is the potential's less what the bare slabs gain in DFT. Band edges are those of the unstrained bulk crystals in HSE06, plus any spin–orbit shift from r²SCAN in VASP, lined up by the atoms' potentials in each slab's middle, and followed to the interface along any field there.", "check_against_measurements": {"summary": "The valence offsets were compared with published measurements on 103 pairs, whatever face was measured, and the conduction offsets on 40, many of them derived from measured gaps. They were 0.91 and 0.93 eV off (root mean square). Half of the valence offsets were within 0.38 eV, but 19 missed by over 1 eV, and the worst by 3.9 eV. Sorted afterwards, those with a face that is said to be made neutral by a partly filled plane, or with a warning of a field, did no better than predicting no change, and those with a gap of over 6 eV were about 1.2 eV off. The work and the dipole are unchecked. About a fifth of the library was added after this comparison: most of its magnets, ordered alloys and semimetals, every crystal of over 24 atoms, and those with Pr, Nd or a noble gas.", "properties": {"valence offset": {"bar": "missed, with a mean error in a change of 0.92 eV, against a bar of 0.35 and 1.76 for predicting no change", "least_change_taken_as_resolved": "0.95 eV"}, "conduction offset": {"bar": "missed, with a mean error in a change of 0.70 eV, against a bar of 0.35 and 1.42 for predicting no change", "least_change_taken_as_resolved": "0.95 eV"}}}, "warnings": ["Only those faces of CaNb₂O₄ that have small cells were tried, so it may have one of lower energy.", "Nothing tests how far the two crystals would react in time, or whether this interface could be grown. Other faces, endings or oxygen contents can give very different values."], "caution": "Some of these results are doubtful; see the notes after them.", "substrate": {"formula": "CaNb2O4", "space_group": "Pbcm", "lattice_lengths_A": [5.048, 11.88, 5.831], "face": "(010)", "cells_in_the_ending": 1, "outer_planes_before_relaxing": "Ca, O₄ at 1.6 Å, Nb₄ at 2.9 Å (the cut goes through a plane of Ca₂, and leaves it partly filled, with Ca)", "on_the_relaxed_bare_face": "each element's outermost atom lies at a depth of 0.0 Å for Ca, 1.4 Å for O and 2.7 Å for Nb", "hse06_gap_eV": 2.09, "r2scan_rvv10_gap_without_spin_orbit_coupling_eV": 1.5, "spin_orbit_coupling_included": true, "bare_ionisation_energy_eV": 2.42, "bare_electron_affinity_eV": 0.32}, "film": {"formula": "LaInO3", "space_group": "Pnma", "lattice_lengths_A": [5.941, 8.227, 5.723], "face": "(110)", "cells_in_the_ending": 1, "outer_planes_before_relaxing": "La, O₂ at 0.4 Å, O at 0.8 Å, In₂ at 1.5 Å (the cut goes through a plane of LaO₄, and leaves it partly filled, with O₂)", "on_the_relaxed_bare_face": "each element's outermost atom lies at a depth of 0.0 Å for La, 0.0 Å for O and 1.2 Å for In", "note": "The lattice lengths are the unstrained crystal's, and the bare levels the strained film's.", "hse06_gap_eV": 4.35, "r2scan_rvv10_gap_without_spin_orbit_coupling_eV": 3.51, "spin_orbit_coupling_included": true, "bare_ionisation_energy_eV": 5.98, "bare_electron_affinity_eV": 1.63}, "fit": "1 cell of LaInO₃(110) on 2 of CaNb₂O₄(010), with [001] along [001], in 58.9 Å² and 192 atoms; the film is strained by +1.9% and −0.5% in the plane and −0.6% along its normal", "values": {"valence_offset_eV": -2.75, "conduction_offset_eV": -0.49, "work_of_separation_J_per_m2": 1.65, "shortest_distance_across_A": 2.21, "interface_dipole_eV": 0.82, "alignment": "staggered (type II), with the lower conduction edge in LaInO₃ and the higher valence edge in CaNb₂O₄"}, "standard_errors": {}, "definitions": {"valence_offset_eV": "The film's valence edge less the substrate's.", "conduction_offset_eV": "The film's conduction edge less the substrate's.", "work_of_separation_J_per_m2": "The energy to part the interface into two relaxed slabs, with the film still strained.", "shortest_distance_across_A": "The shortest distance between an atom of the substrate and one of the film.", "interface_dipole_eV": "How far joining raises the film's levels against the substrate's, from where a common vacuum level puts them."}, "search": ["the learned potential PET-MAD, with D3's dispersion, relaxed 64 placings of 4 pairs of endings, and has a work of separation of 1.98 J/m² for this one", "CaNb₂O₄ ends, before relaxing and in one cell of its face, in Ca, O₄ at 1.6 Å, Nb₄ at 2.9 Å (the cut goes through a plane of Ca₂, and leaves it partly filled, with Ca)", "LaInO₃ ends, before relaxing and in one cell of its face, in La, O₂ at 0.4 Å, O at 0.8 Å, In₂ at 1.5 Å (the cut goes through a plane of LaO₄, and leaves it partly filled, with O₂)"], "other_endings": ["in the same DFT with CaNb₂O₄ ending in Ca, O₄ at 1.7 Å, Nb₄ at 3.0 Å (the cut goes through a plane of Ca₂, and leaves it partly filled, with Ca), which ranks 0.06 J/m² behind: valence offset −2.73 eV, conduction offset −0.47 eV, dipole +0.71 eV and work of separation 1.70 J/m², with a bare ionisation energy of 2.54 eV for CaNb₂O₄ and O–Ca nearest across (its joined cell's furthest atom, of Ca, moved 1.30 Å; less sure, for next to no gap in the joined cell, states deep in a bare slab's gap, a rearranged joined cell, a rearranged bare slab and an unsettled relaxation)", "in the same DFT with LaInO₃ ending in O₂, LaO at 0.6 Å, In₂ at 1.4 Å, LaO at 2.2 Å (the cut goes through a plane of LaO₃, and leaves it partly filled, with O₂), which ranks 0.26 J/m² behind: valence offset −1.78 eV, conduction offset +0.48 eV, dipole +2.72 eV and work of separation 1.42 J/m², with a bare ionisation energy of 6.92 eV for LaInO₃ and O–Ca nearest across (its joined cell's furthest atom, of O, moved 2.17 Å; less sure, for next to no gap in the joined cell, states deep in a bare slab's gap and a rearranged joined cell)"], "bonding": "shortest distance across 2.21 Å (O–Ca, the film's atom first); contacts within 1.17 times their covalent radii and 0.7 Å of both atoms' shortest: O–Ca 6.8 per nm² at 2.21–2.57 Å, La–O 5.1 per nm² at 2.47–3.09 Å", "structure": {"cell_A": [[0.0, 5.831, 0.0], [-10.097, 0.0, 0.0], [0.0, 0.0, 57.6]], "symbols": "Ca O O O O Nb Nb Nb Nb O O O O Ca Ca O O O O Nb Nb Nb Nb O O O O Ca Ca O O O O Nb Nb Nb Nb O O O O Ca Ca O O O O Nb Nb Nb Nb O O O O Ca Ca O O O O Nb Nb Nb Nb O O O O Ca Ca O O O O Nb Nb Nb Nb O O O O Ca Ca O O O O Nb Nb Nb Nb O O O O Ca Ca O O O O Nb Nb Nb Nb O O O O Ca La O O O In In O La O O O O La O In In O La O O O O La O In In O La O O O O La O In In O La O O O O La O In In O La O O O O La O In In O La O O O O La O In In O La O O O O La O In In O O O La", "substrate_atoms": 112, "positions_from_the_learned_potential_A": [[-4.16, 4.37, 7.26], [-5.0, 2.9, 8.62], [-5.0, 0.01, 8.62], [-2.47, 4.37, 8.6], [-2.5, 1.45, 8.69], [-0.81, 4.37, 9.9], [-3.31, 0.01, 9.94], [-3.31, 2.9, 9.94], [-0.82, 1.46, 9.91], [-2.48, 4.37, 11.21], [-2.46, 1.46, 11.23], [-5.02, 2.92, 11.25], [-5.03, 5.82, 11.25], [-4.08, 1.46, 12.84], [-0.97, 4.37, 12.92], [-0.04, 2.89, 14.51], [-0.04, 0.03, 14.51], [-2.56, 4.37, 14.54], [-2.59, 1.46, 14.58], [-4.24, 4.37, 15.8], [-1.74, 0.0, 15.85], [-1.74, 2.92, 15.85], [-4.24, 1.46, 15.89], [-2.59, 4.37, 17.11], [-2.56, 1.46, 17.16], [-0.04, 2.94, 17.18], [-0.04, 5.8, 17.18], [-0.97, 1.46, 18.77], [-4.08, 4.37, 18.86], [-5.01, 2.89, 20.45], [-5.01, 0.03, 20.45], [-2.49, 4.37, 20.48], [-2.46, 1.46, 20.52], [-0.8, 4.37, 21.74], [-3.31, 0.0, 21.79], [-3.31, 2.92, 21.79], [-0.8, 1.46, 21.83], [-2.46, 4.37, 23.05], [-2.49, 1.46, 23.1], [-5.01, 2.94, 23.12], [-5.01, 5.8, 23.12], [-4.08, 1.46, 24.71], [-0.97, 4.37, 24.8], [-0.03, 2.89, 26.35], [-0.02, 0.02, 26.33], [-2.6, 4.37, 26.38], [-2.59, 1.47, 26.42], [-4.23, 4.39, 27.74], [-1.74, 5.82, 27.65], [-1.74, 2.93, 27.69], [-4.25, 1.47, 27.74], [-2.54, 4.4, 28.9], [-2.59, 1.45, 28.97], [-0.05, 2.92, 28.98], [-0.03, 5.79, 28.91], [-0.96, 1.19, 30.51], [-9.21, 4.37, 7.26], [-10.05, 2.9, 8.62], [-10.05, 0.01, 8.62], [-7.52, 4.37, 8.6], [-7.55, 1.45, 8.69], [-5.86, 4.37, 9.9], [-8.36, 0.01, 9.94], [-8.36, 2.9, 9.94], [-5.87, 1.46, 9.91], [-7.52, 4.37, 11.21], [-7.51, 1.46, 11.23], [-10.07, 2.92, 11.25], [-10.07, 5.82, 11.25], [-9.13, 1.46, 12.84], [-6.01, 4.37, 12.92], [-5.09, 2.89, 14.51], [-5.09, 0.03, 14.51], [-7.61, 4.37, 14.54], [-7.64, 1.46, 14.58], [-9.29, 4.37, 15.8], [-6.79, 0.0, 15.85], [-6.79, 2.92, 15.85], [-9.29, 1.46, 15.89], [-7.64, 4.37, 17.11], [-7.61, 1.46, 17.16], [-5.09, 2.94, 17.18], [-5.09, 5.8, 17.18], [-6.01, 1.46, 18.77], [-9.13, 4.37, 18.86], [-10.06, 2.89, 20.45], [-10.06, 0.03, 20.45], [-7.54, 4.37, 20.48], [-7.51, 1.46, 20.52], [-5.85, 4.37, 21.74], [-8.36, 0.0, 21.79], [-8.36, 2.92, 21.79], [-5.85, 1.46, 21.83], [-7.51, 4.37, 23.05], [-7.54, 1.46, 23.1], [-10.06, 2.94, 23.12], [-10.06, 5.8, 23.12], [-9.13, 1.46, 24.71], [-6.01, 4.37, 24.8], [-5.09, 2.91, 26.41], [-5.09, 0.02, 26.41], [-7.59, 4.37, 26.44], [-7.6, 1.46, 26.45], [-9.28, 4.37, 27.65], [-6.78, 0.02, 27.76], [-6.78, 2.91, 27.76], [-9.27, 1.46, 27.73], [-7.66, 4.38, 28.99], [-7.62, 1.46, 28.99], [-5.07, 2.91, 29.0], [-5.08, 0.05, 29.01], [-4.91, 1.75, 31.08], [-7.97, 0.76, 50.34], [-5.89, 1.79, 50.3], [-7.81, 4.34, 50.17], [-0.1, 0.08, 49.82], [-9.63, 3.99, 49.13], [-4.52, 0.97, 49.11], [-8.51, 2.09, 48.53], [-6.44, 3.62, 48.33], [-1.21, 3.17, 48.26], [-3.14, 5.77, 48.05], [-4.3, 2.64, 47.85], [-6.13, 0.15, 47.94], [-0.91, 0.9, 47.82], [-8.84, 4.95, 47.4], [-7.83, 0.89, 46.77], [-2.79, 3.87, 46.97], [-6.76, 2.65, 46.17], [-4.59, 1.01, 45.87], [-9.64, 1.58, 45.84], [-1.38, 5.02, 45.75], [-2.48, 2.13, 45.6], [-4.28, 4.5, 45.46], [-9.37, 3.9, 45.37], [-7.15, 5.61, 45.08], [-6.11, 3.84, 44.47], [-1.06, 0.93, 44.47], [-5.02, 2.07, 43.81], [-2.9, 3.75, 43.52], [-7.91, 3.18, 43.49], [-9.72, 5.6, 43.32], [-0.77, 2.69, 43.23], [-2.55, 0.26, 43.05], [-7.59, 0.85, 43.03], [-5.46, 5.0, 42.74], [-4.38, 0.93, 42.08], [-9.43, 3.84, 42.08], [-3.3, 2.69, 41.41], [-1.17, 1.0, 41.12], [-6.2, 1.59, 41.1], [-7.99, 4.99, 40.92], [-9.14, 2.08, 40.84], [-0.84, 4.5, 40.66], [-5.85, 3.93, 40.64], [-3.73, 5.61, 40.35], [-2.65, 3.84, 39.68], [-7.7, 0.93, 39.69], [-1.56, 2.07, 39.02], [-9.54, 3.75, 38.73], [-4.45, 3.18, 38.7], [-6.26, 5.6, 38.54], [-7.4, 2.69, 38.45], [-9.19, 0.26, 38.27], [-4.13, 0.85, 38.25], [-2.0, 5.0, 37.96], [-0.92, 0.93, 37.29], [-5.97, 3.84, 37.29], [-9.87, 2.65, 36.68], [-7.74, 1.02, 36.45], [-2.69, 1.53, 36.25], [-4.63, 5.04, 36.02], [-5.6, 2.01, 36.16], [-7.45, 4.53, 35.91], [-2.5, 3.9, 35.76], [-0.17, 5.57, 35.65], [-9.25, 3.84, 34.96], [-4.23, 0.97, 34.74], [-8.09, 2.15, 34.43], [-6.02, 3.97, 33.95], [-0.96, 3.19, 34.01], [-2.75, 5.52, 33.81], [-3.97, 2.85, 33.83], [-5.62, 0.37, 33.02], [-0.68, 0.81, 33.69], [-8.39, 5.08, 33.22], [-7.57, 1.16, 32.69], [-2.36, 3.79, 32.33], [-6.64, 2.9, 31.87], [-9.38, 1.84, 31.79], [-0.77, 5.2, 31.75], [-8.88, 3.99, 31.16]], "relaxed_positions_A": [[-4.16, 4.37, 7.26], [-5.0, 2.9, 8.62], [-5.0, 0.01, 8.62], [-2.47, 4.37, 8.6], [-2.5, 1.45, 8.69], [-0.81, 4.37, 9.9], [-3.31, 0.01, 9.94], [-3.31, 2.9, 9.94], [-0.82, 1.46, 9.91], [-2.48, 4.37, 11.21], [-2.46, 1.46, 11.23], [-5.02, 2.92, 11.25], [-5.03, 5.82, 11.25], [-4.08, 1.46, 12.84], [-0.97, 4.37, 12.92], [-0.04, 2.89, 14.51], [-0.04, 0.03, 14.51], [-2.56, 4.37, 14.54], [-2.59, 1.46, 14.58], [-4.24, 4.37, 15.8], [-1.74, 0.0, 15.85], [-1.74, 2.92, 15.85], [-4.24, 1.46, 15.89], [-2.59, 4.37, 17.11], [-2.56, 1.46, 17.16], [-0.04, 2.94, 17.18], [-0.04, 5.8, 17.18], [-0.97, 1.46, 18.77], [-4.08, 4.37, 18.86], [-5.01, 2.89, 20.45], [-5.01, 0.03, 20.45], [-2.49, 4.37, 20.48], [-2.46, 1.46, 20.52], [-0.8, 4.37, 21.74], [-3.31, 0.0, 21.79], [-3.31, 2.92, 21.79], [-0.8, 1.46, 21.83], [-2.46, 4.37, 23.05], [-2.49, 1.46, 23.1], [-5.01, 2.94, 23.12], [-5.01, 5.8, 23.12], [-4.08, 1.46, 24.71], [-0.97, 4.37, 24.8], [-0.03, 2.88, 26.36], [-0.02, 0.01, 26.35], [-2.59, 4.36, 26.4], [-2.6, 1.46, 26.43], [-4.23, 4.38, 27.74], [-1.74, 5.81, 27.66], [-1.74, 2.92, 27.69], [-4.26, 1.46, 27.73], [-2.55, 4.38, 28.91], [-2.59, 1.45, 28.98], [-0.05, 2.91, 29.0], [-0.02, 5.77, 28.93], [-0.97, 1.17, 30.47], [-9.21, 4.37, 7.26], [-10.05, 2.9, 8.62], [-10.05, 0.01, 8.62], [-7.52, 4.37, 8.6], [-7.55, 1.45, 8.69], [-5.86, 4.37, 9.9], [-8.36, 0.01, 9.94], [-8.36, 2.9, 9.94], [-5.87, 1.46, 9.91], [-7.52, 4.37, 11.21], [-7.51, 1.46, 11.23], [-10.07, 2.92, 11.25], [-10.07, 5.82, 11.25], [-9.13, 1.46, 12.84], [-6.01, 4.37, 12.92], [-5.09, 2.89, 14.51], [-5.09, 0.03, 14.51], [-7.61, 4.37, 14.54], [-7.64, 1.46, 14.58], [-9.29, 4.37, 15.8], [-6.79, 0.0, 15.85], [-6.79, 2.92, 15.85], [-9.29, 1.46, 15.89], [-7.64, 4.37, 17.11], [-7.61, 1.46, 17.16], [-5.09, 2.94, 17.18], [-5.09, 5.8, 17.18], [-6.01, 1.46, 18.77], [-9.13, 4.37, 18.86], [-10.06, 2.89, 20.45], [-10.06, 0.03, 20.45], [-7.54, 4.37, 20.48], [-7.51, 1.46, 20.52], [-5.85, 4.37, 21.74], [-8.36, 0.0, 21.79], [-8.36, 2.92, 21.79], [-5.85, 1.46, 21.83], [-7.51, 4.37, 23.05], [-7.54, 1.46, 23.1], [-10.06, 2.94, 23.12], [-10.06, 5.8, 23.12], [-9.13, 1.46, 24.71], [-6.01, 4.37, 24.8], [-5.09, 2.91, 26.4], [-5.09, 0.01, 26.41], [-7.58, 4.37, 26.44], [-7.62, 1.46, 26.46], [-9.28, 4.36, 27.66], [-6.78, 0.02, 27.75], [-6.78, 2.9, 27.74], [-9.28, 1.45, 27.73], [-7.65, 4.37, 28.99], [-7.62, 1.46, 28.99], [-5.08, 2.91, 28.99], [-5.09, 0.04, 29.02], [-5.0, 1.68, 30.94], [-7.94, 0.83, 50.32], [-5.85, 1.86, 50.28], [-7.77, 4.4, 50.15], [-0.06, 0.14, 49.8], [-9.59, 4.05, 49.11], [-4.49, 1.03, 49.08], [-8.48, 2.16, 48.5], [-6.41, 3.68, 48.3], [-1.18, 3.24, 48.24], [-3.1, 5.83, 48.03], [-4.27, 2.71, 47.83], [-6.1, 0.22, 47.91], [-0.87, 0.96, 47.8], [-8.81, 5.01, 47.38], [-7.79, 0.96, 46.75], [-2.76, 3.93, 46.95], [-6.72, 2.71, 46.14], [-4.55, 1.07, 45.84], [-9.6, 1.64, 45.82], [-1.35, 5.08, 45.73], [-2.45, 2.19, 45.58], [-4.25, 4.57, 45.44], [-9.34, 3.96, 45.35], [-7.12, 5.68, 45.06], [-6.08, 3.9, 44.45], [-1.03, 0.99, 44.45], [-4.99, 2.14, 43.79], [-2.87, 3.82, 43.5], [-7.88, 3.25, 43.47], [-9.69, 5.66, 43.3], [-0.74, 2.75, 43.21], [-2.52, 0.32, 43.03], [-7.56, 0.92, 43.01], [-5.42, 5.06, 42.72], [-4.35, 0.99, 42.06], [-9.39, 3.9, 42.06], [-3.26, 2.75, 41.39], [-1.13, 1.06, 41.1], [-6.17, 1.66, 41.08], [-7.96, 5.06, 40.9], [-9.1, 2.15, 40.81], [-0.81, 4.56, 40.64], [-5.82, 4.0, 40.61], [-3.7, 5.67, 40.32], [-2.62, 3.9, 39.66], [-7.67, 0.99, 39.66], [-1.53, 2.14, 39.0], [-9.51, 3.82, 38.71], [-4.42, 3.25, 38.68], [-6.23, 5.66, 38.51], [-7.37, 2.75, 38.42], [-9.16, 0.32, 38.24], [-4.1, 0.92, 38.22], [-1.96, 5.06, 37.93], [-0.89, 0.99, 37.27], [-5.93, 3.9, 37.27], [-9.87, 2.71, 36.64], [-7.71, 1.06, 36.42], [-2.68, 1.6, 36.22], [-4.59, 5.1, 36.03], [-5.57, 2.13, 36.04], [-7.42, 4.58, 35.87], [-2.46, 3.96, 35.84], [-0.16, 5.6, 35.65], [-9.23, 3.88, 34.93], [-4.22, 1.01, 34.69], [-8.13, 2.15, 34.4], [-6.03, 3.96, 33.89], [-0.97, 3.22, 34.0], [-2.73, 5.56, 33.85], [-3.92, 2.85, 33.59], [-5.63, 0.37, 33.06], [-0.63, 0.87, 33.7], [-8.4, 5.06, 33.18], [-7.58, 1.14, 32.67], [-2.36, 3.93, 32.47], [-6.68, 2.87, 31.84], [-9.41, 1.81, 31.8], [-0.84, 5.18, 31.74], [-8.89, 3.94, 31.08]], "largest_force_eV_per_A": 0.057}, "notes_on_the_results": {"warnings": ["Alone, the slab of CaNb₂O₄ has states deep in its gap, as a face that isn't fully reconstructed does. Its bare levels, the dipole and the work may therefore be far from a real surface's, and so may the line-up where the crystals hardly bond.", "LaInO₃'s bare levels, and so the dipole, are those of its partly filled plane, and may be far from a real surface's. So may the line-up, where the crystals hardly bond.", "The joined cell has next to no gap in r²SCAN, so the offsets depend on how the states there are filled."]}, "run_times": ["structure search with the learned potential PET-MAD and D3 (192 atoms): 416 s on 16 vCPUs (AMD EPYC).", "r²SCAN+rVV10 potentials and edges of a bulk crystal in our DFT code, 2 runs (20 to 28 atoms): 12 to 13 s each on 16 vCPUs (AMD EPYC, Intel Xeon).", "HSE06 band edges of a bulk crystal in our DFT code, 2 runs (20 to 28 atoms): 9 to 16 s each on 60 vCPUs (AMD EPYC).", "r²SCAN+rVV10 relaxation of a slab in our DFT code, 10 runs (112 to 192 atoms): 685 to 13,745 s each on 16 vCPUs (AMD EPYC, Intel Xeon).", "r²SCAN+rVV10 single point of a slab in our DFT code, 5 runs (112 to 192 atoms): 262 to 3,366 s each on 16 vCPUs (Intel Xeon).", "r²SCAN+rVV10 relaxation of a slab in our DFT code, 2 runs (80 atoms): 108 to 176 s each on 16 vCPUs (Intel Xeon).", "r²SCAN+rVV10 single point of a slab in our DFT code, 2 runs (80 atoms): 47 s each on 16 vCPUs (Intel Xeon)."]}